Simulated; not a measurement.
{"what": "One Ar atom of 50 eV hits β-Si₃N₄(0001) with 6.0 NH₂ and 6.0 NH per nm², along the normal, as an ion from a plasma would", "aimed_at": "a point 0.1 Å from the highest Si atom", "series": "Other records change one of the energy, the projectile, the angle, the aim and the surface.", "method": "Born–Oppenheimer dynamics on r²SCAN forces from plane-wave PAW DFT in VASP, at a cutoff of 400 eV, with the PAW files Si_GW, N_GW_new, H_GW and Ar_GW, the Γ point, Gaussian smearing of 0.08 eV and no dipole correction. Our script moved the atoms by velocity Verlet, with a varying time step. The slab was relaxed in r²SCAN, to forces of 0.04 eV/Å, and starts at rest, with no thermal or zero-point motion. The Ar arrives as a neutral atom with 50 eV far from the surface, and stands for an ion that has been neutralised on its way in. The atoms at the slab's back are on weak springs, with friction and a mass of at least 16 daltons, so that they take up the shock as a deep solid would. Atoms over 4.9 Å to the side of the first contact have a weaker friction, which takes up what would have spread sideways, unless the projectile has touched them or they're off their sites. Spin-polarised states are tried as atoms come loose. They're also tried every 70 steps while a bond is broken. If a trial's state is lower, and the atom or group that gains the moment is loose, that gets the difference back as motion, having been pulled back by too high a state. Otherwise the difference is lost. Whatever comes clear of the slab is taken out of the cell, and its energy is corrected for the rest of its way by calculating it and the slab apart. The run ends 60 fs after the last atom had 1 eV or was on its way out, or at a limit of time or steps. It goes on for up to 510 fs after the hardest collision while a halogen, or a projectile heavier than He, is driven in and most of the energy is potential, since it may then rebound. If a bond has changed, an atom other than H is over 2 Å from its place, or the slab has gained or lost an atom, it's then relaxed with its back held, which is a sudden quench.", "surface": "The slab was cut from the bulk crystal, with five atomic planes. Its lowest layers are held at the bulk's places, and their cut bonds are capped with H. Its top was annealed with the learned potential PET-MAD-S 1.6, and r²SCAN+rVV10 then chose among several forms. The crystal's own narrow channels run straight through the slab, to its held back. The cell is Si₄₅N₆₉H₄₅, over 150 Å², and 9.3 Å thick. Here only 60 atoms count as its back, and the rest are free.", "known_errors": "This is one trajectory, and no yield or mean. The first collision changes smoothly with the aim and the energy, but what leaves and what damage stays can change wholly with a shift of a few tenths of an Å, as a real surface's vibrations would bring. The surface is undamaged, where one under a plasma is soon disordered. The electrons stay in their ground state, so an ion's neutralisation energy and any heating of the electrons are left out. Along the part of its path that lies no more than 1 Å outside the slab, Lindhard and Scharff's formula puts the projectile's loss to them at 1.7 eV (3% of its energy), which is only a rough guide for so slow an atom, and ignores the slab's gap, which should lessen it. The usual cells' sizes and frictions were tested with the learned potential NEP89 and a ZBL repulsion, on 780 impacts of Ar at 25 to 75 eV on 13 surfaces, against cells of about 800 to 1,500 atoms, which for the amorphous ones were wider but no deeper. The projectile's fate was the same in 97%, and the energy that it kept differed by a mean 0.4% of the impact's. Where either cell lost an atom off its top, both lost as many in about 70%. The counts of broken bonds differed by 28% of their mean. This sort of impact hasn't been checked against measurements.", "doubts": ["Some of these results are doubtful; see the notes after them."], "depths": "Depths count down from the host's top, which is the highest atom of its own elements in the slab at rest, outside any loose molecule, and are negative above that. Bonds are judged by distance.", "first_atoms_near_the_line_of_flight_in_r²SCAN": [{"atom": "H", "depth_Å": -0.86, "off_the_line_by_Å": 0.52, "bonded_to": "1 N", "its_shortest_bond_Å": 1.01, "Bader_charge_e": 0.47}, {"atom": "N", "depth_Å": 0.0, "off_the_line_by_Å": 0.98, "bonded_to": "1 Si and 2 H", "its_shortest_bond_Å": 1.01, "Bader_charge_e": -1.75}, {"atom": "H", "depth_Å": -0.13, "off_the_line_by_Å": 1.83, "bonded_to": "1 N", "its_shortest_bond_Å": 1.01, "Bader_charge_e": 0.51}, {"atom": "Si", "depth_Å": 1.41, "off_the_line_by_Å": 0.1, "bonded_to": "4 N", "its_shortest_bond_Å": 1.71, "Bader_charge_e": 3.09}], "outcome_in_r²SCAN": "The Ar is reflected, and keeps 3.25 eV (6.5% of its energy). Nothing else leaves within 292 fs. Once relaxed, atoms of the slab that have moved by over 1 Å: 1 Si, 1 N and 7 H (the deepest began 1.4 Å beneath the host's top). The furthest move is 3.85 Å. Bonds between its remaining atoms that are broken: 3 N–H and 1 Si–N. New ones: 3 N–H and 1 Si–N (1.04 to 1.72 Å).", "the_trajectory_in_r²SCAN": {"fs": 292, "steps": 400, "the_projectile's_greatest_depth_Å": 0.41, "its_closest_approaches_Å": {"H": 1.27, "N": 1.79, "Si": 1.58}, "falls_to_a_lower_electronic_state": ["0.06 eV at 151 fs"], "what_came_clear": [{"what": "Ar", "through": "the top", "clear_after_fs": 158, "kinetic_energy_far_away_eV": 3.25, "degrees_from_the_normal": 15, "turned_by_degrees": 165, "cost_of_the_rest_of_its_way_when_taken_out_eV": 0.02}], "greatest_kinetic_energy_of_one_of_the_slab's_atoms_eV": {"Si": {"in_the_trajectory": 6.38, "from_a_head-on_collision_of_two_free_atoms": 48.48}, "N": {"in_the_trajectory": 10.0, "from_a_head-on_collision_of_two_free_atoms": 38.44}, "H": {"in_the_trajectory": 5.52, "from_a_head-on_collision_of_two_free_atoms": 4.8}}, "where_the_energy_is_at_the_end_eV": {"the_motion_of_all_that_left": 3.25, "the_motion_of_all_that_stayed": 10.76, "potential_energy": 15.81, "taken_up_by_friction": 20.84, "lost_in_changes_of_electronic_state": 0.06, "lost_by_the_total's_error": -0.73}, "some_steps": {"columns": ["fs", "the projectile's depth, Å", "its kinetic energy, eV", "its nearest atom, Å", "the slab's kinetic energy, eV", "the potential energy, eV"], "rows": [[0.8, -3.78, 50.01, "H 2.97", 0.0, -0.01], [5.0, -3.13, 49.95, "H 2.33", 0.0, 0.04], [9.2, -2.48, 49.22, "H 1.73", 0.02, 0.75], [13.4, -1.84, 44.71, "H 1.31", 0.69, 4.57], [17.9, -1.22, 34.64, "H 1.61", 7.1, 8.24], [23.2, -0.6, 26.43, "N 1.89", 11.64, 11.91], [29.3, -0.01, 15.99, "Si 1.62", 15.76, 18.22], [31.8, 0.17, 10.02, "Si 1.58", 16.38, 23.57], [60.0, 0.09, 2.16, "H 1.85", 17.57, 29.24], [93.5, -1.1, 3.24, "H 2.83", 16.73, 25.19], [124.1, -2.27, 3.27, "H 3.43", 16.74, 22.1], [155.5, -3.48, 3.27, "H 3.64", 14.76, 20.93], [196.1, null, null, null, 12.28, 20.32], [277.0, null, null, null, 10.99, 16.35]]}}, "the_hardest_collision": {"about": "The step with the greatest force on the projectile, before anything had left. Its potential energy counts from the slab at rest and the projectile far away, and is a single point in each method on r²SCAN's structures.", "fs": 31.8, "depth_Å": 0.17, "nearest_atom": "Si", "distance_Å": 1.58, "r²SCAN_force_eV_per_Å": 37.1, "the_projectile's_kinetic_energy_eV": 10.02, "potential_energy_eV": {"r²SCAN": 23.57, "r²SCAN+rVV10": 23.33, "PBEsol": 22.09, "RPBE": 24.15}, "the_methods'_spread": "2.06 eV, which is 4% of the impact's energy"}, "afterwards": {"about": "The slab was relaxed in r²SCAN to forces of 0.04 eV/Å, which can leave a few tenths of an eV of strain. The lasting energy is that of this slab, and of each atom or group that was taken out, relaxed and at rest, over the untouched slab's and the free projectile's. The other methods' are single points on r²SCAN's structures.", "lasting_energy_eV (negative is downhill)": {"r²SCAN": 5.47, "r²SCAN+rVV10": 5.54, "PBEsol": 5.14, "RPBE": 4.93}, "methods_on_its_sign": "they agree", "starting_places_with_no_like_atom_within_1_Å": "1 Si, 1 N and 7 H", "the_furthest_moves_of_over_1_Å": ["H from 0.40 -0.33 0.86 to 2.74 -2.18 -1.58", "H from 0.15 -1.82 0.13 to 1.32 -0.25 -2.75", "H from 2.51 -0.43 -0.81 to 2.91 1.97 -2.19", "H from -2.13 0.86 -0.81 to -2.07 -1.29 -1.26", "N from 2.71 2.68 0.00 to 2.48 1.23 1.07", "Si from 2.27 1.78 -1.41 to 1.81 0.50 -0.32", "H from 2.28 2.36 0.86 to 1.97 1.32 1.93", "H from 3.69 2.89 0.13 to 3.23 1.91 0.99", "H from 1.30 -3.36 -0.81 to 0.59 -2.59 -0.65"]}, "starting_structure": {"about": "36 atoms at and beneath the first contact, relaxed in r²SCAN. All places are in Cartesian Å, with x and y from the aim, and z from the host's top. The line of flight crosses x = y = 0 at z = -1.41.", "cell": [[-6.579, 11.395, 0.0], [-13.158, 0.0, 0.0], [0.0, 0.0, 23.3]], "r²SCAN_gap_on_these_k-points_eV": 3.92, "atoms": ["H 0.40 -0.33 0.86", "H -0.99 2.64 0.86", "H 2.28 2.36 0.86", "H -4.30 -1.44 0.86", "H 0.15 -1.82 0.13", "H -2.89 -0.91 0.13", "H -2.16 3.60 0.13", "H 4.42 -0.20 0.13", "H -2.16 -4.00 0.13", "H 3.69 2.89 0.13", "N 0.47 -0.87 0.00", "N -1.49 2.85 0.00", "N 2.71 2.68 0.00", "N -3.87 -1.11 0.00", "H -2.13 0.86 -0.81", "H 2.51 -0.43 -0.81", "H 1.30 -3.36 -0.81", "H 1.30 4.24 -0.80", "N 0.56 1.56 -1.24", "Si -0.09 -0.03 -1.41", "Si 2.27 1.78 -1.41", "Si -0.49 2.92 -1.41", "N -1.79 0.17 -1.49", "N 2.93 0.21 -1.49", "N 0.54 -3.32 -1.49", "N 0.54 4.28 -1.49", "N 2.75 -2.24 -2.78", "N 0.32 -0.87 -2.87", "Si 1.04 -2.44 -2.87", "Si -2.80 0.17 -2.87", "N -1.42 2.98 -2.87", "Si 3.44 -0.66 -2.87", "N 2.78 2.56 -2.87", "N 0.56 1.56 -4.29", "Si -0.13 -0.04 -4.33", "N -1.85 0.15 -4.33"]}, "notes_on_the_results": {"doubts": ["The run reached its limit of steps at 292 fs, so more might yet have happened."]}, "run_times": ["r²SCAN relaxation in VASP (159 atoms): 829 s on 32 vCPUs (Intel Xeon).", "single points of a free atom or molecule in VASP, in several spin states (r²SCAN) (1 atoms): 32 s on 16 vCPUs (AMD EPYC).", "a leg of a r²SCAN trajectory in VASP, 4 runs (160 atoms): 2,089 to 7,285 s each on 32 vCPUs (AMD EPYC, Intel Xeon).", "single points in VASP (r²SCAN, r²SCAN+rVV10, PBEsol, RPBE), 3 runs (159 to 160 atoms): 218 to 346 s each on 32 vCPUs (AMD EPYC, Intel Xeon).", "single points of a free atom or molecule in VASP, in several spin states (r²SCAN, r²SCAN+rVV10, PBEsol, RPBE) (1 atoms): 54 s on 16 vCPUs (AMD EPYC).", "r²SCAN relaxation in VASP, after an impact, 2 runs (159 atoms): 2,066 to 2,359 s each on 32 vCPUs (AMD EPYC).", "r²SCAN single point in VASP, with Bader's charges by critic2 (159 atoms): 201 s on 32 vCPUs (AMD EPYC)."]}